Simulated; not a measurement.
{"formula": "Sc2PdSn", "space_group": "P2_1/m", "property": "Bader charges", "method": {"name": "r²SCAN, with Bader's analysis of the density", "program": "our DFT code", "known_error": "In our tests on over 100 crystals, our DFT code's and VASP's mean charges of an element differed by 0.01 e in the median, and by about 0.3 e at most, in perchlorates, where our DFT code's match a calculation with all the electrons."}, "notes": ["A Bader charge is not an oxidation state: in a salt it's usually smaller, and in an alloy it also counts how the atoms share the space.", "Our own script averages the atoms' charges, and gives any maximum of the density on a bond between two like atoms of a non-metal or metalloid to those atoms.", "Electrons between the atoms, as in an electride, count as an atom's unless the density has a maximum there.", "The values leave out spin–orbit coupling."], "structure": {"cell": {"a": 5.715, "b": 4.438, "c": 7.113, "beta": 111.69}, "sites": [["Sc", "2e", 0.172, 0.25, 0.4365], ["Sc", "2e", 0.2506, 0.25, 0.9202], ["Pd", "2e", 0.6442, 0.25, 0.3132], ["Sn", "2e", 0.6933, 0.25, 0.7755]], "relaxed_in": "r²SCAN", "starting_structure": "a guess, made by putting other elements into a known structure and scaling its cell"}, "values": {"mean_charges_e": {"Sc": 1.54, "Pd": -1.78, "Sn": -1.29}, "mean_basin_volumes_Å3": {"Sc": 12.2, "Pd": 27.7, "Sn": 31.7}}, "ground_state": {"method": "r²SCAN", "program": "our DFT code", "energy_above_hull_meV_per_atom": 28, "magnetic_order": "none"}, "run_times": {"this_property": ["Our DFT code, r²SCAN single point with Bader charges (8 atoms, 504 k-points): 14 s on 16 vCPUs (AMD EPYC)."]}}